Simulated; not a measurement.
{"material": "amorphous Al₄₁Si₄₁Ta₁₈ oxynitride with 38% N", "family": "silicate, aluminate and oxynitride glasses", "design": {"Al": 41, "Mg": 0, "Sr": 0, "La": 0, "Y": 0, "Sc": 0, "Ta": 18, "Ti": 0, "nitrogen": 38}, "nominal_atomic_percent": {"Al": 15.87, "Si": 15.87, "Ta": 6.97, "O": 38.01, "N": 23.29}, "method": "One small cell of this glass, which a learned potential quenched from the melt. r²SCAN in the DFT code relaxed the atoms without spin, in a cell whose volume the potential had set, and HSE06 was run on the result. A gap lies between a cell's highest filled and lowest empty levels at Γ, so tail and defect states count. The formation energy is from the elements' crystals and O₂ and N₂ molecules, with no correction. The quench is many orders of magnitude faster than any real melt's, and the glass has no hydrogen or pores, so a deposited film may be denser or lighter. This composition may crystallise, unmix or lose nitrogen when it is really melted.", "check_against_measurements": "None of these values has been checked against measurements.", "atoms_in_the_cell": {"Al": 12, "N": 19, "O": 30, "Si": 14, "Ta": 5}, "shows_crystalline_order": false, "formation_energy_ev_per_atom": -2.177, "r2scan_gap_ev": 2.757, "hse06_gap_ev": 3.717, "relaxation": {"converged": true, "steps": 7, "energy_change_ev": -0.252, "largest_force_left_ev_per_angstrom": 0.037}, "structure_from_the_learned_potential": {"cubic_cell_side_angstrom": 10.036, "positions_angstrom": {"Al": [[5.459, 9.076, 3.565], [5.3, 7.144, 5.428], [7.874, 0.218, 9.239], [3.553, 8.036, 7.711], [6.894, 6.912, 1.063], [0.328, 9.074, 7.533], [3.999, 3.438, 0.827], [4.341, 7.412, 0.798], [2.175, 9.471, 9.867], [8.628, 5.112, 3.545], [2.852, 9.364, 5.422], [5.246, 1.637, 2.337]], "N": [[1.292, 5.653, 6.81], [6.379, 3.741, 7.498], [0.818, 5.695, 9.621], [6.446, 8.586, 5.184], [1.616, 9.656, 4.069], [0.174, 2.261, 0.367], [7.09, 8.888, 8.151], [3.122, 6.616, 1.973], [9.438, 0.689, 8.133], [6.897, 1.002, 6.638], [1.26, 3.139, 8.055], [9.387, 7.496, 7.362], [7.242, 4.148, 4.365], [3.929, 8.123, 4.43], [5.61, 6.364, 9.88], [4.108, 6.379, 6.943], [5.098, 5.885, 4.019], [8.96, 2.638, 6.06], [0.069, 4.585, 2.603]], "O": [[4.387, 1.776, 0.868], [4.149, 4.163, 9.257], [2.353, 9.78, 1.465], [8.296, 7.089, 9.764], [7.288, 5.669, 2.327], [9.572, 9.89, 5.821], [6.59, 0.529, 2.817], [9.069, 4.762, 7.814], [0.344, 7.606, 4.872], [4.63, 9.202, 6.978], [3.465, 8.275, 9.483], [2.813, 1.06, 5.975], [0.683, 8.564, 9.358], [4.598, 1.794, 7.985], [6.916, 1.66, 9.244], [9.05, 5.604, 5.247], [8.915, 9.24, 3.321], [1.987, 1.945, 2.915], [2.387, 3.948, 1.33], [8.96, 1.715, 2.728], [6.899, 6.287, 7.287], [3.336, 3.875, 6.339], [2.554, 5.756, 4.552], [1.971, 0.84, 8.783], [2.039, 8.677, 6.947], [4.172, 0.499, 3.285], [5.314, 3.568, 2.385], [5.688, 8.083, 1.895], [0.191, 7.176, 1.514], [8.213, 9.81, 0.858]], "Si": [[6.092, 4.759, 3.311], [10.001, 7.172, 9.947], [0.083, 9.135, 4.399], [3.601, 6.639, 3.626], [6.271, 9.401, 6.676], [6.205, 2.07, 7.871], [0.628, 4.752, 8.143], [0.033, 6.596, 6.089], [0.557, 1.795, 8.878], [8.663, 1.105, 6.566], [7.849, 7.404, 8.048], [2.514, 0.401, 2.905], [8.192, 0.313, 2.369], [2.826, 5.414, 6.131]], "Ta": [[2.934, 2.272, 7.3], [0.44, 2.702, 2.106], [5.323, 5.3, 8.308], [7.946, 4.136, 6.266], [1.44, 5.605, 1.512]]}}, "structure_relaxed_by_dft": {"cubic_cell_side_angstrom": 10.036, "positions_angstrom": {"Al": [[5.475, 9.076, 3.59], [5.322, 7.143, 5.437], [7.877, 0.243, 9.253], [3.557, 8.055, 7.719], [6.873, 6.883, 1.042], [0.317, 9.083, 7.53], [3.939, 3.41, 0.803], [4.313, 7.392, 0.807], [2.172, 9.474, 9.893], [8.621, 5.061, 3.518], [2.881, 9.388, 5.448], [5.245, 1.663, 2.354]], "N": [[1.281, 5.661, 6.801], [6.394, 3.755, 7.478], [0.816, 5.714, 9.583], [6.459, 8.593, 5.199], [1.629, 9.703, 4.103], [0.115, 2.186, 0.389], [7.067, 8.916, 8.174], [3.113, 6.574, 1.993], [9.442, 0.693, 8.131], [6.92, 1.011, 6.645], [1.25, 3.146, 8.086], [9.363, 7.502, 7.365], [7.258, 4.081, 4.315], [3.94, 8.121, 4.443], [5.578, 6.334, 9.881], [4.093, 6.383, 6.956], [5.13, 5.887, 4.041], [9.015, 2.625, 6.036], [0.087, 4.606, 2.584]], "O": [[4.356, 1.759, 0.901], [4.136, 4.11, 9.213], [2.41, 9.647, 1.509], [8.281, 7.108, 9.748], [7.288, 5.672, 2.315], [9.554, 9.873, 5.825], [6.6, 0.547, 2.832], [9.065, 4.77, 7.777], [0.349, 7.613, 4.887], [4.614, 9.226, 6.957], [3.445, 8.267, 9.481], [2.786, 1.087, 6.038], [0.674, 8.595, 9.341], [4.652, 1.764, 7.969], [6.955, 1.712, 9.265], [9.026, 5.604, 5.224], [8.935, 9.234, 3.313], [2.018, 1.921, 2.8], [2.301, 3.933, 1.203], [9.0, 1.705, 2.807], [6.837, 6.335, 7.314], [3.34, 3.883, 6.384], [2.571, 5.754, 4.562], [2.004, 0.868, 8.825], [2.04, 8.687, 6.953], [4.183, 0.508, 3.32], [5.278, 3.591, 2.366], [5.682, 8.067, 1.882], [0.225, 7.207, 1.451], [8.222, 9.859, 0.877]], "Si": [[6.095, 4.738, 3.32], [9.995, 7.183, 9.887], [0.098, 9.145, 4.405], [3.625, 6.63, 3.633], [6.274, 9.424, 6.677], [6.245, 2.09, 7.878], [0.611, 4.747, 8.13], [10.035, 6.582, 6.09], [0.563, 1.801, 8.892], [8.682, 1.105, 6.56], [7.815, 7.426, 8.043], [2.53, 0.386, 2.896], [8.208, 0.336, 2.396], [2.811, 5.418, 6.136]], "Ta": [[2.976, 2.293, 7.359], [0.444, 2.696, 2.094], [5.301, 5.282, 8.281], [7.96, 4.092, 6.237], [1.411, 5.611, 1.509]]}}, "run_times": ["a learned potential's quench at 7 K/ps in LAMMPS, 4 melts to a run, 4 runs (398 to 403 atoms): 4,607 to 5,940 s each on 4 vCPUs (AMD EPYC).", "a learned potential's quench of 6 small cells in LAMMPS (83 atoms): 206 s on 4 vCPUs (AMD EPYC).", "r²SCAN relaxation, 6 runs (80 to 83 atoms): 42 to 89 s each on 16 vCPUs (Intel Xeon).", "r²SCAN single point, 6 runs (80 to 83 atoms): 9 to 13 s each on 16 vCPUs (Intel Xeon).", "HSE06 single point, 6 runs (80 to 83 atoms): 20 to 29 s each on 16 vCPUs (Intel Xeon)."]}